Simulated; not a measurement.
{"formula": "GaTi5Se8", "space_group": "P1", "property": "band gap", "method": {"name": "HSE06, without phonons or spin–orbit coupling", "program": "dft", "known_error": "In our tests on 44 magnetic insulators of 3d metals, HSE06 missed the measured gap, mostly an edge of absorption, by 0.7 eV on average, and was usually too wide."}, "notes": ["The least direct gap is taken within one spin.", "HSE06's band edges were sought on its k-mesh, at points where the ground state's bands lie at or near their edges, and where its own levels pointed to a narrower gap. So a place that symmetry doesn't fix is usually taken from those bands, and is only rough.", "HSE06 can hold up moments and open a false gap in a compound that is really a metal, as many with one d electron or a mixed valence are.", "Coordinates of k are in the reciprocal axes of the conventional cell.", "The remaining notes are on the crystal's structure and ground state.", "Without a U, r²SCAN can turn an insulating sulfide or selenide with moments into a metal, as r²SCAN did GaV₄S₈ in our tests, though most such metals had no gap in HSE06 either.", "r²SCAN can give a metal moments that are too large, or that the real one lacks, and can choose the wrong order."], "caution": "Some of these results are doubtful; see the notes after them.", "structure": {"cell": {"a": 3.612, "b": 9.155, "c": 9.631, "alpha": 103.76, "beta": 100.76, "gamma": 90.09}, "sites": [["Ga", "1a", 0, 0, 0], ["Ti", "1a", 0.2898, 0.4693, 0.9354], ["Ti", "1a", 0.5809, 0.1161, 0.5184], ["Ti", "1a", 0.6407, 0.4823, 0.6372], ["Ti", "1a", 0.9432, 0.4583, 0.2387], ["Ti", "1a", 0.9996, 0.819, 0.3536], ["Se", "1a", 0.0507, 0.3118, 0.4584], ["Se", "1a", 0.1262, 0.97, 0.6118], ["Se", "1a", 0.2047, 0.6537, 0.7648], ["Se", "1a", 0.3749, 0.2839, 0.1049], ["Se", "1a", 0.4532, 0.968, 0.2569], ["Se", "1a", 0.5285, 0.6262, 0.4141], ["Se", "1a", 0.7151, 0.2952, 0.7882], ["Se", "1a", 0.8635, 0.6425, 0.0826]], "relaxed_in": "r²SCAN", "starting_structure": "a guess, made by putting other elements into another crystal's structure, and relaxing or resizing it with learned potentials"}, "values": {"band_gap_eV": 0.43, "gap_type": "indirect", "valence_top_at": "near k = (−0.07, 0.02, 0.47)", "conduction_bottom_at": "near k = (0.07, −0.02, 0.3)", "least_direct_gap_eV": 0.48, "least_direct_gap_at": "near k = (0.09, −0.02, 0.37)", "sizes_of_the_largest_moments_within_atomic_spheres_μB": {"Ti": 0.84}}, "ground_state": {"method": "r²SCAN", "program": "dft", "energy_above_hull_meV_per_atom": 53, "band_gap_eV": 0.0, "magnetic_order": "ferromagnetic"}, "notes_on_the_results": {"notes": ["At their nearest, the two edges' k-points lie 0.15 Å⁻¹ apart.", "Both edges belong to the majority spin.", "HSE06's state is the lower of two that were found with the d or f orbitals filled differently, by 4 meV per atom.", "HSE06's run for the gap ends with other moments than the ground state's: the net moment per formula unit goes from 4.01 to 5.00 μB.", "The remaining notes are on the crystal's structure and ground state.", "The crystal's relaxation began in space group C2/m with 14 atoms in the primitive cell, and didn't keep that symmetry."]}, "run_times": {"this_property": ["HSE06 single point with band energies (14 atoms, 72 k-points, bands at 12 k-points, spin-polarised): 62 min on 32 vCPUs (AMD EPYC).", "PBEsol+U single point, 2 runs (14 atoms, 12 k-points, spin-polarised): 19 to 35 s each on 4 vCPUs (Intel Xeon).", "PBEsol+U search for the lowest filling of the orbitals (14 atoms, 12 k-points, spin-polarised, light settings): 7.2 min on 4 vCPUs (Intel Xeon).", "HSE06 single point with band energies, 5 runs (14 atoms, 72 k-points, spin-polarised): from 2.2 min (bands at 15 k-points) to 5.1 min (bands at 1 k-point) on 32 vCPUs, summing to 17 min.", "Together these used 43 vCPU-hours."]}}